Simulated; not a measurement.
{"subject": "Diffusion of the Si vacancy along the coincidence interface of Si-terminated NiSi2(111) with N-terminated TiN(111)", "series": ["Vacancies, alone or with a guest, diffusing along the coincidence interface of Si-terminated NiSi2(111) with N-terminated TiN(111), in which the moving element changes", "Diffusion of the Si vacancy along interfaces of NiSi2 (fluorite), in which the liner or cap changes"], "method": "Plane-wave PAW r²SCAN, at a cutoff of 510 eV, with no spin–orbit coupling, zero-point energy, tunnelling or entropy. The periodic cell has 192 sites and one defect, 10.1 Å from its images. Its size is fixed, as are the atoms at its second interface, 16.2 Å away through the NiSi2 and 8.7 Å on the other side. The perfect crystal's cell has 96 sites, and meshes that are about as dense. A learned potential proposed the defect's forms and the hops between them, some of several atoms at once, from 4.5 Å into the NiSi2, where heights are negative, to 1.0 Å beyond the interface. An optimiser of ours then relaxed on r²SCAN's forces the forms that might be lowest, and the forms and saddles of the lowest routes, aiming at 0.03 eV/Å, on 4 k-points and with a Gaussian smearing of 0.25 eV. Those runs had no spin. Hops in which atoms pass from site to site in a ring round the cell, or that take an antisite about half its width from the rest of the defect, were left out. Each relaxed hop was traced from end to end, in steps that move no atom by more than about 1 Å, so a short one may have no points but its ends and its top. No frequencies were calculated. Each energy is a single point on 27 k-points, with a search for lower electronic states, extrapolated from a smearing of 0.15 eV. There the program solves a few k-points and interpolates to the rest, and the search's trials take a coarser mesh. The other methods are such single points on r²SCAN's deciding structures, on 27 k-points, scaled to their own volume of NiSi2: PBEsol (480 eV, lengths × 1.0007) and RPBE (480 eV, lengths × 1.0174). Lengths, charges and moments are r²SCAN's. A route is a chain of hops that carries the defect on without end, at least partly along the named direction, and its migration barrier is its highest point over that defect's lowest form. Either element could hop into the vacancy, making antisites near it (up to three in the search's starts), so the defect is any such group that lacks one Si atom, and it travels whole. Routes that need a second vacancy are left out. The clean interface has the crystal's composition, and a strongly bound defect may mean that a real one doesn't. Each migration barrier counts from the lowest state in its own cell, so where the interface binds the mover it can have a higher one than the crystal and still carry more.", "known_errors": "In random cases without a gap, a second search, twice as hard and on another potential, changed the easiest direction's value by 0.03 eV on average (2% of the mean value), and by over 0.1 eV in 4 of 32, and the other direction's by 0.02 eV on average (1% of the mean value), and by over 0.1 eV in 3 of 32. In tests, mostly of metals' grain boundaries, a new search in a cell of about twice the area changed the easiest direction's value by 0.15 eV on average (8% of the mean value), and by over 0.1 eV in 7 of 12, and the other direction's by 0.13 eV on average (6% of the mean value), and by over 0.1 eV in 3 of 11. One ordered boundary or interface at 0 K isn't a real one, which is more disordered and has many routes. ", "lab_check": "This sort missed its lab check, of activation energies along wires' interfaces. Differences between liners or caps were off by 0.39 eV, or 128% of their measured size. Real liners and caps are often amorphous, and ours are crystals.", "clean_interface": {"method": "r²SCAN", "surface_cells_of_wire_and_partner": [7, 12], "angle_between_their_shortest_lattice_vectors_deg": 10.9, "wire_strain_percent": 0, "partner_principal_strains_percent": [-2.8, -2.8], "wire_thickness_A": 16.2, "partner_thickness_A": 8.8, "wire_atoms_in_a_full_layer": 21, "wire_atoms_added_at_the_interface": 3, "wires_outer_layers": [{"atoms": 24, "spacing_from_the_partners_first_layer_A": 2.59}], "pairs_across_the_interface": {"Ni-N": {"shortest_A": 3.07}, "Ni-Ti": {"shortest_A": 3.98}, "Si-N": {"shortest_A": 1.75, "within_2.18_A": {"pairs_per_nm2": 18.2, "mean_A": 1.8}}, "Si-Ti": {"shortest_A": 2.71, "within_3.25_A": {"pairs_per_nm2": 17.1, "mean_A": 2.85}}}, "a_layer_of_the_wire": "It has 3 planes, over which its values are means. The outermost plane is 1.34 Å from the partner's first layer.", "work_of_parting_one_layer_within_the_wire_J_m2": 2.46, "doubts": ["Some of these results are doubtful; see the notes after them."], "found_by": "learned potentials' searches over translations and the number of the wire's formula units, with the lowest forms relaxed in r²SCAN. The orientation and termination were chosen, and the interface was kept sharp.", "antisites": "The clean interface already has Si on a site of the crystal's Ni (1.7 Å from the plane) and Ni on a site of the crystal's Si (4.1 Å from the plane). Sites here are named by their atoms in the clean cell. So a guest or vacancy in such an atom's place is really on the other sublattice, and its binding includes that antisite's removal, while the other element in its place restores the crystal's order.", "notes_on_the_results": {"doubts": ["At this strain the bare N-terminated face is metastable. "]}}, "in_the_perfect_crystal": [{"defect": "the Si vacancy", "searched": {"PET-MAD": {"starts": 70, "forms": 37, "paths": 24}, "r²SCAN": {"forms": 8, "paths": 1, "further_tops_looked_at": 1}}, "forms": [{"form": "A", "emptiest_Si_site_before_it_was_emptied": {"neighbours_A": {"Ni": [2.33, 2.33, 2.33, 2.33], "Si": [2.69, 2.69, 2.69, 2.69, 2.69, 2.69]}, "next_atom_beyond_those_A": 3.81, "Voronoi_volume_A3": 14.0}, "nearest_atom_to_that_site_now_A": 2.43, "over_the_lowest_form_eV": {"r²SCAN": 0.0}}, {"form": "B", "antisites": ["Ni on Si, 2.3 Å from the empty site"], "element_of_the_empty_site": "Ni", "emptiest_Ni_site_before_it_was_emptied": {"neighbours_A": {"Si": [2.33, 2.33, 2.33, 2.33, 2.33, 2.33, 2.33, 2.33]}, "next_atom_beyond_those_A": 3.81, "Voronoi_volume_A3": 11.0}, "nearest_atom_to_that_site_now_A": 2.1, "over_the_lowest_form_eV": {"r²SCAN": 0.95}}, {"form": "C", "antisites": ["Ni on Si, 4.7 Å from the empty site", "Si on Ni, 2.3 Å from the empty site"], "element_of_the_empty_site": "Si", "emptiest_Si_site_before_it_was_emptied": {"neighbours_A": {"Ni": [2.33, 2.33, 2.33, 2.33], "Si": [2.69, 2.69, 2.69, 2.69, 2.69, 2.69]}, "next_atom_beyond_those_A": 3.81, "Voronoi_volume_A3": 14.0}, "nearest_atom_to_that_site_now_A": 2.1, "over_the_lowest_form_eV": {"r²SCAN": 1.11}}, {"form": "D", "antisites": ["Ni on Si, 3.8 Å from the empty site", "Si on Ni, 2.3 Å from the empty site"], "element_of_the_empty_site": "Si", "emptiest_Si_site_before_it_was_emptied": {"neighbours_A": {"Ni": [2.33, 2.33, 2.33, 2.33], "Si": [2.69, 2.69, 2.69, 2.69, 2.69, 2.69]}, "next_atom_beyond_those_A": 3.81, "Voronoi_volume_A3": 14.0}, "nearest_atom_to_that_site_now_A": 2.18, "over_the_lowest_form_eV": {"r²SCAN": 1.43}}, {"form": "E", "antisites": ["Ni on Si, 4.5 Å from the empty site"], "element_of_the_empty_site": "Ni", "emptiest_Ni_site_before_it_was_emptied": {"neighbours_A": {"Si": [2.33, 2.33, 2.33, 2.33, 2.33, 2.33, 2.33, 2.33]}, "next_atom_beyond_those_A": 3.81, "Voronoi_volume_A3": 11.0}, "nearest_atom_to_that_site_now_A": 2.18, "over_the_lowest_form_eV": {"r²SCAN": 1.55}}, {"form": "F", "antisites": ["Ni on Si, 2.7 Å from the empty site", "Si on Ni, 2.3 Å from the empty site"], "element_of_the_empty_site": "Si", "emptiest_Si_site_before_it_was_emptied": {"neighbours_A": {"Ni": [2.33, 2.33, 2.33, 2.33], "Si": [2.69, 2.69, 2.69, 2.69, 2.69, 2.69]}, "next_atom_beyond_those_A": 3.81, "Voronoi_volume_A3": 14.0}, "nearest_atom_to_that_site_now_A": 1.91, "over_the_lowest_form_eV": {"r²SCAN": 1.82}}, {"form": "G", "antisites": ["Ni on Si, 4.7 Å from the empty site", "Si on Ni, 2.3 Å from the empty site"], "element_of_the_empty_site": "Si", "emptiest_Si_site_before_it_was_emptied": {"neighbours_A": {"Ni": [2.33, 2.33, 2.33, 2.33], "Si": [2.69, 2.69, 2.69, 2.69, 2.69, 2.69]}, "next_atom_beyond_those_A": 3.81, "Voronoi_volume_A3": 14.0}, "nearest_atom_to_that_site_now_A": 2.2, "over_the_lowest_form_eV": {"r²SCAN": 1.86}}, {"form": "H", "antisites": ["Ni on Si, 4.7 Å from the empty site", "Si on Ni, 4.5 Å from the empty site"], "element_of_the_empty_site": "Si", "emptiest_Si_site_before_it_was_emptied": {"neighbours_A": {"Ni": [2.33, 2.33, 2.33, 2.33], "Si": [2.69, 2.69, 2.69, 2.69, 2.69, 2.69]}, "next_atom_beyond_those_A": 3.81, "Voronoi_volume_A3": 14.0}, "nearest_atom_to_that_site_now_A": 2.42, "over_the_lowest_form_eV": {"r²SCAN": 1.96}}], "main_hops": [{"hop": 1, "between_forms": ["A", "A"], "atoms_that_move_A": [["Si", 2.5]], "Si_at_the_top": {"neighbours_A": {"Ni": [2.12, 2.12]}, "next_atom_beyond_those_A": 2.82, "Voronoi_volume_A3": 17.5, "Bader_charge_e": 0.7}, "top_over_its_two_ends_eV": {"r²SCAN": [1.38, 1.38]}, "top_over_the_lowest_form_eV": {"r²SCAN": 1.38}}], "lowest_route_in_any_direction": {"hops_in_a_repeat": 2, "repeat_A": 3.8, "highest_hop": 1, "migration_barrier_eV": {"r²SCAN": 1.38, "PBEsol": 1.25, "RPBE": 1.2}}}], "at_the_interface": [{"defect": "the Si vacancy", "searched": {"PET-MAD": {"starts": 800, "forms": 280, "paths": 176}, "r²SCAN": {"forms": 9, "paths": 6, "further_tops_looked_at": 2}}, "forms": [{"form": "A", "emptiest_Si_site_before_it_was_emptied": {"height_A": -1.97, "neighbours_A": {"Ni": [2.2, 2.23, 2.28], "Si": [2.38, 2.49, 2.59, 2.59, 2.68]}, "next_atom_beyond_those_A": 3.04, "Voronoi_volume_A3": 13.6}, "nearest_atom_to_that_site_now_A": 2.12, "over_the_lowest_form_eV": {"r²SCAN": 0.0}}, {"form": "B", "emptiest_Si_site_before_it_was_emptied": {"height_A": -0.13, "neighbours_A": {"N": [1.77, 1.8, 1.81], "Ni": [2.12]}, "next_atom_beyond_those_A": 2.65, "Voronoi_volume_A3": 10.4}, "nearest_atom_to_that_site_now_A": 1.88, "over_the_lowest_form_eV": {"r²SCAN": 0.31}}, {"form": "C", "emptiest_Si_site_before_it_was_emptied": {"height_A": -0.13, "neighbours_A": {"N": [1.77, 1.81, 1.81]}, "next_atom_beyond_those_A": 2.29, "Voronoi_volume_A3": 9.8}, "nearest_atom_to_that_site_now_A": 1.57, "host_atoms_well_off_their_sites": 2, "over_the_lowest_form_eV": {"r²SCAN": 0.36}}, {"form": "D", "emptiest_Si_site_before_it_was_emptied": {"height_A": -0.13, "neighbours_A": {"N": [1.77, 1.81, 1.81]}, "next_atom_beyond_those_A": 2.29, "Voronoi_volume_A3": 9.8}, "nearest_atom_to_that_site_now_A": 1.49, "host_atoms_well_off_their_sites": 1, "over_the_lowest_form_eV": {"r²SCAN": 0.39}}, {"form": "E", "emptiest_Si_site_before_it_was_emptied": {"height_A": -0.13, "neighbours_A": {"N": [1.77, 1.81, 1.81]}, "next_atom_beyond_those_A": 2.29, "Voronoi_volume_A3": 9.8}, "nearest_atom_to_that_site_now_A": 1.51, "host_atoms_well_off_their_sites": 1, "over_the_lowest_form_eV": {"r²SCAN": 0.45}}, {"form": "F", "antisites": ["Ni on Si, 3.6 Å from the empty site", "Si on Ni, 2.1 Å from the empty site"], "atoms_between_sites": ["Si"], "element_of_the_empty_site": "Si", "emptiest_Si_site_before_it_was_emptied": {"height_A": -0.13, "neighbours_A": {"N": [1.77, 1.8, 1.81], "Ni": [2.12]}, "next_atom_beyond_those_A": 2.65, "Voronoi_volume_A3": 10.4}, "nearest_atom_to_that_site_now_A": 1.91, "host_atoms_well_off_their_sites": 1, "over_the_lowest_form_eV": {"r²SCAN": 0.59}}, {"form": "G", "emptiest_Si_site_before_it_was_emptied": {"height_A": -3.19, "neighbours_A": {"Ni": [2.26, 2.36, 2.42, 2.43], "Si": [2.39, 2.49, 2.6, 2.68, 2.91]}, "next_atom_beyond_those_A": 3.42, "Voronoi_volume_A3": 13.9}, "nearest_atom_to_that_site_now_A": 2.03, "over_the_lowest_form_eV": {"r²SCAN": 0.75}}, {"form": "H", "antisites": ["Ni on Si, 2.2 Å from the empty site"], "element_of_the_empty_site": "Ni", "emptiest_Ni_site_before_it_was_emptied": {"height_A": -2.26, "neighbours_A": {"Si": [2.12, 2.24, 2.25, 2.26, 2.37], "Ni": [2.51, 2.53, 2.63]}, "next_atom_beyond_those_A": 3.33, "Voronoi_volume_A3": 11.8}, "nearest_atom_to_that_site_now_A": 1.82, "over_the_lowest_form_eV": {"r²SCAN": 0.77}}, {"form": "I", "emptiest_Si_site_before_it_was_emptied": {"height_A": -1.74, "neighbours_A": {"Ni": [2.24, 2.43], "Si": [2.39, 2.4, 2.44, 2.65, 2.71, 2.74], "N": [2.6]}, "next_atom_beyond_those_A": 3.48, "Voronoi_volume_A3": 13.5}, "nearest_atom_to_that_site_now_A": 1.85, "over_the_lowest_form_eV": {"r²SCAN": 1.0}}], "main_hops": [{"hop": 1, "between_forms": ["A", "D"], "atoms_that_move_A": [["Si", 1.43]], "Si_at_the_top": {"height_A": -0.69, "neighbours_A": {"N": [1.75]}, "next_atom_beyond_those_A": 2.13, "Voronoi_volume_A3": 13.4, "Bader_charge_e": 1.44}, "top_over_its_two_ends_eV": {"r²SCAN": [0.83, 0.44]}, "top_over_the_lowest_form_eV": {"r²SCAN": 0.83}}, {"hop": 2, "between_forms": ["I", "G"], "atoms_that_move_A": [["Si", 1.49]], "Si_at_the_top": {"height_A": -2.63, "neighbours_A": {"Ni": [2.29, 2.4, 2.73, 2.89], "Si": [2.49, 2.76, 2.83]}, "next_atom_beyond_those_A": 3.06, "Voronoi_volume_A3": 17.0, "Bader_charge_e": 0.34}, "top_over_its_two_ends_eV": {"r²SCAN": [0.02, 0.27]}, "top_over_the_lowest_form_eV": {"r²SCAN": 1.02}}, {"hop": 3, "between_forms": ["A", "G"], "atoms_that_move_A": [["Si", 2.1]], "Si_at_the_top": {"height_A": -2.31, "neighbours_A": {"Ni": [2.12, 2.15]}, "next_atom_beyond_those_A": 2.83, "Voronoi_volume_A3": 16.8, "Bader_charge_e": 0.65}, "top_over_its_two_ends_eV": {"r²SCAN": [1.11, 0.36]}, "top_over_the_lowest_form_eV": {"r²SCAN": 1.11}}, {"hop": 4, "between_forms": ["B", "I"], "atoms_that_move_A": [["Si", 2.0]], "Si_at_the_top": {"height_A": -0.4, "neighbours_A": {"N": [1.73, 1.82], "Ni": [2.1]}, "next_atom_beyond_those_A": 2.57, "Voronoi_volume_A3": 12.6, "Bader_charge_e": 1.98}, "top_over_its_two_ends_eV": {"r²SCAN": [1.05, 0.36]}, "top_over_the_lowest_form_eV": {"r²SCAN": 1.36}}], "lowest_route_along_[-101]": {"hops_in_a_repeat": 6, "repeat_A": {"[-101]": 7.62, "[1-21]": 6.6}, "highest_hop": 4, "migration_barrier_eV": {"r²SCAN": 1.36, "PBEsol": 1.1, "RPBE": 1.19}}, "lowest_route_along_[1-21]": {"hops_in_a_repeat": 6, "repeat_A": {"[-101]": 7.62, "[1-21]": 6.6}, "highest_hop": 4, "migration_barrier_eV": {"r²SCAN": 1.36, "PBEsol": 1.1, "RPBE": 1.19}}}], "result": {"in the perfect crystal": {"migration_barrier_eV": {"r²SCAN": 1.38, "PBEsol": 1.25, "RPBE": 1.2}}, "along [-101]": {"migration_barrier_eV": {"r²SCAN": 1.36, "PBEsol": 1.1, "RPBE": 1.19}}, "along [1-21]": {"migration_barrier_eV": {"r²SCAN": 1.36, "PBEsol": 1.1, "RPBE": 1.19}}, "segregation_energy_eV_negative_if_bound": {"r²SCAN": 0.02, "PBEsol": -0.07, "RPBE": -0.22}, "easiest_top_over_the_lowest_state_in_the_perfect_crystal_eV": {"r²SCAN": 1.39, "PBEsol": 1.04, "RPBE": 0.97}, "easiest_direction_less_the_perfect_crystal_eV": {"r²SCAN": -0.02, "PBEsol": -0.14, "RPBE": -0.01}, "agreement": "In PBEsol the migration barrier is lower along the interface. In r²SCAN and RPBE the difference is within 0.05 eV of zero. They span 0.13 eV, or 93% of the largest.", "with_the_segregation_energy_counted": {"about": "That difference plus the segregation energy is the change in the activation energy of the flux that this defect carries, while it's dilute and in equilibrium with the perfect crystal. A strongly bound one soon fills its sites, and then gains less. Another defect may carry more.", "easiest_direction_less_the_perfect_crystal_eV": {"r²SCAN": 0.0, "PBEsol": -0.21, "RPBE": -0.23}, "agreement": "In PBEsol and RPBE that flux has a lower activation energy along the interface. In r²SCAN the difference is within 0.05 eV of zero. They span 0.23 eV, or 100% of the largest."}, "log10_rates": {"about": "The common logarithm of (kT/h) exp(−E/kT), per second, with that migration barrier as E. The prefactor is assumed, and entropies and correlation are left out, so it may be off by a few powers of ten. It's for a defect that is already there.", "at_100_C": {"easiest direction": {"r²SCAN": -5.5, "PBEsol": -2.0, "RPBE": -3.2, "spread": 3.5}, "perfect crystal": {"r²SCAN": -5.7, "PBEsol": -4.0, "RPBE": -3.3, "spread": 2.4}}, "at_400_C": {"easiest direction": {"r²SCAN": 3.0, "PBEsol": 4.9, "RPBE": 4.2, "spread": 1.9}, "perfect crystal": {"r²SCAN": 2.8, "PBEsol": 3.8, "RPBE": 4.2, "spread": 1.4}}}}, "structures": {"of": "the Si vacancy, at the interface, relaxed in r²SCAN", "cell_A": [[9.52, 3.2978, 0.0], [-7.616, 6.5957, 0.0], [-0.0159, -0.3525, 24.9285]], "interface_at_z_A": 12.46, "symbols": "Ni Ni Ni Ni Ni Ni Ni Ti Ti Ti Ti Ti Ti Ti Ti Ti Ti Ti Ti N N N N N N N N N N N N Si Si Si Si Si Si Si Si Si Si Si Si Si Si Ni Ni Ni Ni Ni Ni Ni Ni Ni Ni Ni Ni Ni Ni Ni Ni Ni Ni Ni Ni Ni Ni Ni Ni Ni Ni Ni Ni N N N N N N N N N N N N Ti Ti Ti Ti Ti Ti Ti Ti Ti Ti Ti Ti N N N N N N N N N N N N Ti Ti Ti Ti Ti Ti Ti Ti Ti Ti Ti Ti N N N N N N N N N N N N Ni Si Si Si Si Si Si Si Si Si Si Si Si Si Si Si Si Si Si Si Si Si Si Si Si Si Si Si Si Si Si Si Si Si Si Si Si Si Si Si Si Si Si Si Si Si Si Si Si Si Si Si Si Si Si Si Si Si", "lowest_form_A": [[8.43, 3.16, 22.92], [-3.13, 3.18, 22.68], [-4.91, 6.49, 22.68], [0.74, 3.22, 22.9], [-1.25, 6.49, 22.94], [4.56, 3.31, 22.92], [2.63, 6.59, 22.68], [-2.5, 2.22, 19.36], [-6.32, 5.46, 19.35], [0.31, 1.66, 19.23], [-0.45, 4.38, 19.2], [-3.35, 4.91, 19.34], [3.21, 0.94, 19.36], [2.29, 3.66, 19.22], [-1.45, 7.04, 19.39], [5.09, 3.2, 19.42], [4.21, 5.91, 19.36], [1.45, 6.53, 19.36], [8.03, 2.76, 19.42], [-0.89, 2.81, 20.39], [-4.71, 5.87, 20.61], [1.9, 2.04, 20.4], [1.16, 4.83, 20.39], [-1.69, 5.34, 20.52], [4.81, 1.48, 20.46], [3.75, 4.26, 20.56], [0.18, 7.63, 20.46], [6.7, 3.86, 20.46], [-3.79, 3.32, 20.61], [3.06, 7.09, 20.62], [0.1, 0.09, 20.56], [1.0, 1.16, 21.71], [-1.19, 4.04, 21.7], [-3.01, 7.75, 22.14], [2.37, 4.49, 21.7], [0.58, 7.6, 22.14], [6.54, 4.21, 22.14], [-4.98, 4.33, 21.5], [-1.14, 2.09, 23.43], [-3.08, 5.34, 23.52], [2.66, 2.15, 23.44], [0.7, 5.42, 23.44], [6.45, 2.12, 23.49], [4.48, 5.47, 23.52], [2.72, 8.74, 23.53], [2.68, 9.07, 0.98], [-1.2, 2.49, 0.92], [-3.09, 5.73, 0.98], [2.66, 2.43, 0.92], [0.78, 5.8, 0.92], [6.45, 2.48, 0.91], [4.53, 5.82, 0.97], [-5.0, 4.69, 4.1], [0.71, 1.39, 4.0], [-1.17, 4.68, 4.02], [-3.06, 7.95, 4.05], [2.65, 4.66, 3.98], [0.71, 7.96, 4.03], [6.44, 4.68, 4.03], [-3.15, 3.63, 7.07], [-5.05, 6.93, 7.14], [0.78, 3.63, 7.05], [-1.22, 6.82, 7.21], [4.56, 3.57, 7.09], [2.6, 6.83, 7.11], [8.33, 3.49, 7.06], [-1.2, 2.49, 8.34], [-3.24, 5.95, 10.18], [2.66, 2.74, 10.23], [0.55, 5.71, 10.25], [6.48, 2.44, 10.16], [4.58, 5.72, 10.16], [2.53, 8.97, 10.2], [-4.78, 5.96, 13.19], [-0.76, 2.55, 13.24], [-1.77, 5.33, 13.04], [4.77, 1.58, 13.01], [1.9, 2.22, 13.14], [1.16, 4.79, 13.15], [0.21, 7.67, 13.02], [3.77, 4.44, 13.09], [3.1, 7.15, 13.06], [0.24, 0.0, 13.15], [6.69, 3.84, 13.11], [-3.84, 3.17, 13.25], [-4.94, 4.35, 14.47], [-1.27, 0.98, 14.36], [-2.16, 3.7, 14.21], [-3.09, 6.49, 14.12], [1.74, 0.52, 14.49], [0.69, 3.28, 14.44], [-0.18, 5.97, 14.12], [3.63, 2.64, 14.35], [2.6, 5.48, 14.45], [1.64, 8.19, 14.36], [6.43, 2.08, 14.16], [5.47, 4.81, 14.4], [-3.36, 4.88, 15.55], [0.39, 1.57, 15.62], [-0.57, 4.35, 15.53], [-1.48, 7.06, 15.45], [3.33, 1.01, 15.57], [2.33, 3.78, 15.6], [1.33, 6.56, 15.57], [5.17, 3.18, 15.57], [4.2, 5.97, 15.64], [-6.26, 5.44, 15.63], [7.99, 2.66, 15.56], [-2.47, 2.11, 15.58], [-3.74, 3.21, 16.84], [0.09, -0.08, 16.86], [-0.88, 2.66, 16.81], [-1.82, 5.43, 16.74], [-4.63, 5.97, 16.84], [2.02, 2.13, 16.84], [1.04, 4.92, 16.8], [4.85, 1.56, 16.81], [3.9, 4.34, 16.86], [2.95, 7.11, 16.87], [0.11, 7.64, 16.81], [6.72, 3.75, 16.85], [-2.14, 3.81, 18.03], [1.66, 0.47, 18.06], [0.72, 3.24, 17.98], [-0.2, 6.02, 18.05], [-3.05, 6.52, 18.08], [3.61, 2.62, 18.08], [2.64, 5.43, 18.06], [6.44, 2.12, 18.13], [5.47, 4.86, 18.11], [-4.98, 4.33, 18.1], [1.66, 8.2, 18.11], [-1.24, 1.04, 18.07], [0.43, 1.57, 10.18], [-4.94, 6.84, 0.07], [0.75, 3.57, 0.19], [-1.19, 6.82, 0.22], [4.53, 3.62, 0.2], [2.66, 6.91, 0.07], [8.41, 3.58, 0.2], [-3.1, 3.56, 0.06], [0.73, 1.39, 1.68], [-1.15, 4.68, 1.69], [-3.06, 7.95, 1.71], [2.65, 4.66, 1.67], [0.75, 7.98, 1.7], [6.44, 4.68, 1.7], [-4.98, 4.68, 1.76], [-3.1, 5.76, 3.29], [2.65, 2.45, 3.26], [0.74, 5.77, 3.25], [6.44, 2.48, 3.27], [4.55, 5.8, 3.28], [2.63, 9.07, 3.29], [-1.18, 2.48, 3.26], [-5.02, 6.9, 4.85], [0.73, 3.58, 4.8], [-1.18, 6.84, 4.88], [4.56, 3.58, 4.81], [2.62, 6.85, 4.82], [8.35, 3.58, 4.81], [-3.07, 3.58, 4.82], [-1.19, 4.6, 6.46], [-3.1, 7.96, 6.4], [2.66, 4.67, 6.34], [0.7, 7.92, 6.39], [6.51, 4.73, 6.46], [-5.04, 4.71, 6.42], [0.62, 1.43, 6.46], [-3.18, 5.8, 7.94], [2.63, 2.53, 7.96], [0.73, 5.77, 7.99], [6.43, 2.46, 7.91], [4.51, 5.76, 7.92], [2.61, 9.01, 7.95], [-1.48, 2.65, 10.69], [0.65, 3.64, 9.35], [-1.27, 6.87, 9.62], [4.61, 3.57, 9.52], [2.58, 6.77, 9.63], [8.31, 3.54, 9.4], [-3.2, 3.72, 9.38], [-5.17, 7.04, 9.59], [-1.47, 4.98, 11.34], [4.55, 1.52, 11.22], [2.31, 3.78, 12.22], [0.54, 7.81, 11.25], [6.45, 4.32, 11.41], [0.4, 1.59, 12.31], [4.29, 6.0, 12.27], [-6.2, 5.48, 12.25]], "top_of_the_easiest_route_A": [[8.43, 3.16, 22.92], [-3.13, 3.18, 22.68], [-4.91, 6.49, 22.68], [0.74, 3.22, 22.9], [-1.25, 6.49, 22.94], [4.56, 3.31, 22.92], [2.63, 6.59, 22.68], [-2.5, 2.22, 19.36], [-6.32, 5.46, 19.35], [0.31, 1.66, 19.23], [-0.45, 4.38, 19.2], [-3.35, 4.91, 19.34], [3.21, 0.94, 19.36], [2.29, 3.66, 19.22], [-1.45, 7.04, 19.39], [5.09, 3.2, 19.42], [4.21, 5.91, 19.36], [1.45, 6.53, 19.36], [8.03, 2.76, 19.42], [-0.89, 2.81, 20.39], [-4.71, 5.87, 20.61], [1.9, 2.04, 20.4], [1.16, 4.83, 20.39], [-1.69, 5.34, 20.52], [4.81, 1.48, 20.46], [3.75, 4.26, 20.56], [0.18, 7.63, 20.46], [6.7, 3.86, 20.46], [-3.79, 3.32, 20.61], [3.06, 7.09, 20.62], [0.1, 0.09, 20.56], [1.0, 1.16, 21.71], [-1.19, 4.04, 21.7], [-3.01, 7.75, 22.14], [2.37, 4.49, 21.7], [0.58, 7.6, 22.14], [6.54, 4.21, 22.14], [-4.98, 4.33, 21.5], [-1.14, 2.09, 23.43], [-3.08, 5.34, 23.52], [2.66, 2.15, 23.44], [0.7, 5.42, 23.44], [6.45, 2.12, 23.49], [4.48, 5.47, 23.52], [2.72, 8.74, 23.53], [2.72, 9.06, 0.98], [-1.17, 2.47, 0.91], [-3.06, 5.71, 0.98], [2.69, 2.41, 0.92], [0.8, 5.78, 0.92], [6.48, 2.46, 0.92], [4.56, 5.8, 0.97], [-4.94, 4.65, 4.13], [0.77, 1.36, 4.01], [-1.11, 4.64, 4.02], [-3.01, 7.93, 4.05], [2.7, 4.62, 3.98], [0.79, 7.92, 4.02], [6.5, 4.65, 4.04], [-3.06, 3.58, 7.14], [-4.96, 6.89, 7.14], [0.86, 3.59, 7.07], [-1.11, 6.79, 7.13], [4.64, 3.53, 7.1], [2.69, 6.76, 7.13], [8.4, 3.42, 7.06], [-1.09, 2.38, 8.24], [-3.13, 5.96, 10.11], [2.68, 2.67, 10.25], [0.62, 5.63, 10.28], [6.5, 2.42, 10.15], [4.86, 5.73, 10.21], [2.56, 8.82, 10.16], [-4.82, 5.97, 13.23], [-0.83, 2.56, 13.19], [-1.77, 5.33, 13.01], [4.79, 1.57, 13.02], [1.99, 2.25, 13.23], [1.16, 4.78, 13.14], [0.2, 7.66, 13.02], [3.77, 4.46, 13.07], [3.07, 7.14, 13.09], [0.18, -0.0, 13.1], [6.69, 3.85, 13.12], [-3.85, 3.18, 13.28], [-4.96, 4.37, 14.5], [-1.27, 0.99, 14.42], [-2.18, 3.72, 14.18], [-3.1, 6.5, 14.13], [1.72, 0.61, 14.4], [0.67, 3.25, 14.37], [-0.19, 5.95, 14.14], [3.63, 2.65, 14.36], [2.59, 5.47, 14.45], [1.62, 8.18, 14.38], [6.44, 2.09, 14.16], [5.48, 4.81, 14.41], [-3.36, 4.88, 15.55], [0.38, 1.58, 15.6], [-0.57, 4.34, 15.51], [-1.49, 7.06, 15.45], [3.31, 1.02, 15.56], [2.32, 3.79, 15.6], [1.32, 6.56, 15.57], [5.17, 3.19, 15.59], [4.19, 5.98, 15.65], [-6.28, 5.46, 15.63], [7.98, 2.66, 15.58], [-2.48, 2.12, 15.59], [-3.74, 3.22, 16.84], [0.09, -0.08, 16.85], [-0.88, 2.68, 16.8], [-1.84, 5.43, 16.74], [-4.65, 5.98, 16.83], [2.0, 2.13, 16.82], [1.03, 4.91, 16.8], [4.85, 1.56, 16.81], [3.9, 4.35, 16.86], [2.93, 7.1, 16.88], [0.1, 7.64, 16.81], [6.72, 3.76, 16.86], [-2.14, 3.81, 18.03], [1.66, 0.47, 18.06], [0.71, 3.24, 17.98], [-0.21, 6.02, 18.05], [-3.06, 6.52, 18.08], [3.61, 2.62, 18.07], [2.64, 5.42, 18.06], [6.43, 2.12, 18.14], [5.47, 4.86, 18.11], [-4.99, 4.34, 18.1], [1.65, 8.2, 18.11], [-1.24, 1.04, 18.07], [0.55, 1.42, 10.08], [-4.91, 6.83, 0.07], [0.77, 3.55, 0.19], [-1.16, 6.81, 0.22], [4.55, 3.61, 0.2], [2.68, 6.9, 0.07], [8.44, 3.56, 0.2], [-3.08, 3.55, 0.06], [0.76, 1.37, 1.69], [-1.12, 4.65, 1.69], [-3.03, 7.93, 1.71], [2.68, 4.64, 1.67], [0.79, 7.96, 1.69], [6.47, 4.67, 1.7], [-4.94, 4.66, 1.78], [-3.04, 5.72, 3.3], [2.7, 2.42, 3.26], [0.79, 5.73, 3.26], [6.5, 2.45, 3.28], [4.6, 5.77, 3.29], [2.7, 9.04, 3.29], [-1.14, 2.45, 3.26], [-4.96, 6.87, 4.86], [0.79, 3.54, 4.81], [-1.11, 6.81, 4.84], [4.62, 3.54, 4.82], [2.68, 6.81, 4.84], [8.4, 3.54, 4.8], [-3.01, 3.54, 4.86], [-1.11, 4.55, 6.45], [-3.02, 7.92, 6.4], [2.74, 4.61, 6.34], [0.79, 7.87, 6.38], [6.6, 4.68, 6.48], [-4.94, 4.65, 6.46], [0.7, 1.39, 6.46], [-3.05, 5.75, 7.9], [2.71, 2.51, 7.96], [0.78, 5.7, 8.0], [6.5, 2.41, 7.9], [4.62, 5.71, 7.94], [2.67, 8.99, 7.91], [-0.14, 1.45, 12.06], [0.53, 3.53, 9.44], [-1.14, 6.87, 9.54], [4.61, 3.56, 9.54], [2.64, 6.61, 9.55], [8.3, 3.6, 9.46], [-2.62, 3.5, 9.61], [-5.07, 7.03, 9.54], [-1.41, 5.02, 11.3], [4.61, 1.52, 11.24], [2.3, 3.72, 12.23], [0.55, 7.76, 11.26], [6.52, 4.28, 11.39], [-4.87, 4.64, 10.47], [4.29, 6.02, 12.3], [-6.24, 5.47, 12.3]]}, "run_times": ["search for forms and paths on the learned potential PET-MAD (191 atoms): 8,788 s on 16 vCPUs (AMD EPYC).", "r²SCAN relaxations of forms, paths and saddles in the DFT code, 18 runs (95 to 191 atoms): 181 to 4,221 s each on 8 vCPUs (AMD EPYC, Intel Xeon).", "search for forms and paths on the learned potential PET-MAD, 6 runs (95 to 191 atoms): 2 to 661 s each on 8 vCPUs (AMD EPYC, Intel Xeon).", "r²SCAN single point, with a search for lower electronic states, in the DFT code, 13 runs (191 atoms): 46 to 62 s each on one H100.", "PBEsol stresses of the perfect crystal, for its lattice, in the DFT code (3 atoms): 6 s on 16 vCPUs (AMD EPYC).", "PBEsol single point, with a search for lower electronic states, in the DFT code, 2 runs (191 atoms): 25 to 27 s each on one H100.", "RPBE stresses of the perfect crystal, for its lattice, in the DFT code (3 atoms): 6 s on 16 vCPUs (AMD EPYC).", "RPBE single point, with a search for lower electronic states, in the DFT code, 2 runs (191 atoms): 30 s each on one H100.", "r²SCAN single point, with a search for lower electronic states, in the DFT code (192 atoms): 2,905 s on 16 vCPUs (Intel Xeon).", "PBEsol single point, with a search for lower electronic states, in the DFT code (192 atoms): 365 s on 16 vCPUs (AMD EPYC).", "RPBE single point, with a search for lower electronic states, in the DFT code (192 atoms): 1,283 s on 16 vCPUs (Intel Xeon).", "r²SCAN single point, with a search for lower electronic states, in the DFT code, 10 runs (95 to 96 atoms): 385 to 667 s each on 8 vCPUs (AMD EPYC).", "PBEsol single point, with a search for lower electronic states, in the DFT code, 3 runs (95 to 96 atoms): 204 to 255 s each on 8 vCPUs (AMD EPYC).", "RPBE single point, with a search for lower electronic states, in the DFT code, 3 runs (95 to 96 atoms): 216 to 290 s each on 8 vCPUs (AMD EPYC)."]}